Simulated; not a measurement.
{"material": "P6/mmm TaB₂(10-11) on F-43m InAs(110)", "family": "metals on semiconductors and insulators", "design": {"substrate": "InAs", "film": "TaB2", "fit": 1}, "method": "One abrupt interface between two stoichiometric slabs in vacuum, at 0 K, with the film strained to the substrate. Indices are on the axes of each space group's standard setting. Each crystal was relaxed beforehand in r²SCAN+rVV10 in VASP. The learned potential PET-MAD ranked its faces and endings, and with D3 chose the arrangement, and but for magnetic metals and some other magnets set the film's thinning and inner displacements and each slab's far face, which DFT holds as they are. r²SCAN+rVV10 in our DFT code (PAW, 480 eV, dipole correction) relaxed up to 6 Å on each side of the interface, and the same atoms of each slab alone, for up to three pairs of endings. The values are those of the pair with the highest work of separation less the cost of its two cuts, which is the potential's less what the bare slabs gain in DFT. Band edges are those of the unstrained bulk crystals in HSE06, plus any spin–orbit shift from r²SCAN in VASP, lined up by the atoms' potentials in each slab's middle, and followed to the interface along any field there.", "check_against_measurements": {"summary": "The barriers were compared with published measurements on 249 pairs, whatever face was measured and with a pair's two barriers related by its measured gap, and were 0.45 eV off for electrons and 0.53 for holes (root mean square), with the largest misses on wide gaps. Their differences between two substrates under one metal beat predicting none, though for electrons only narrowly without the gaps of over 5 eV, but those between two metals on one substrate didn't: they were 0.44 eV off against 0.38, though 70% of those measured at 0.2 eV or more had the right sign. The works were compared with those of 62 pairs, mostly from liquid drops on ceramics or glass and then raised by 28% (the median by which the solid metals' calculated surface energies exceed their liquids' measured surface tensions), and were 0.76 J/m² too high on average, most of all on nitrides, SiC and diamond, and their differences were worse than predicting none (1.04 against 0.54 J/m²). The dipole is unchecked. Where two metals' barriers were calculated to differ by 0.65 eV or more, the measured difference was typically a third of that, so a ranking of metals is the calculation's, and may not hold in real contacts. The 25 electron barriers that were calculated at 0.6 eV or less, with 1.5 eV or more for holes, were 0.5 eV too low on average. About a fifth of the library was added after this comparison: most of its magnets, ordered alloys and semimetals, every crystal of over 24 atoms, and those with Pr, Nd or a noble gas. Eleven electron barriers with those metals, seven of them Cr's, were then 0.77 eV off, or 0.43 without Cr on BN, which was 2.2 eV too low. Three more were stopped unfinished.", "properties": {"electron barrier": {"bar": "missed, with an error in a change of substrate of 0.63 eV, against a bar of 0.40 and 1.31 for predicting no change", "least_change_taken_as_resolved": "0.65 eV"}, "hole barrier": {"bar": "missed, with an error in a change of substrate of 0.80 eV, against a bar of 0.40 and 1.71 for predicting no change", "least_change_taken_as_resolved": "0.8 eV"}}, "failed": {"a barrier's change between two metals on one substrate": "an error of 0.44 eV, against a bar of 0.40 and 0.38 for predicting no change", "work of separation": "an error in a change of 1.04 J/m², against a bar of 0.45 and 0.54 for predicting no change"}}, "known_limit": "Against measurements of liquid metals on crystals with a gap, this method's works of separation did worse than predicting no change. They are those of ideal, clean faces, and can be many times the measured ones, above all on diamond, SiC and nitrides. Our DFT code often warns that a k-mesh, which is shifted off Γ, lacks the crystal's symmetry. For 107 bulk crystals with that warning, the HSE06 gaps were within 0.1 eV of VASP's. Its effect on the slabs is untested.", "warnings": ["Nothing tests how far the two crystals would react in time, or whether this interface could be grown. Other faces, endings or oxygen contents can give very different values."], "caution": "Some of these results are doubtful; see the notes after them.", "substrate": {"formula": "InAs", "space_group": "F-43m", "lattice_lengths_A": [6.088, 6.088, 6.088], "face": "(110)", "cells_in_the_ending": 1, "outer_planes_before_relaxing": "InAs, InAs at 2.2 Å", "on_the_relaxed_bare_face": "each element's outermost atom lies at a depth of 0.0 Å for As and 0.7 Å for In", "hse06_gap_eV": 0.29, "r2scan_rvv10_gap_without_spin_orbit_coupling_eV": 0.12, "spin_orbit_coupling_included": true, "bare_ionisation_energy_eV": 5.13, "bare_electron_affinity_eV": 4.84}, "film": {"formula": "TaB2", "space_group": "P6/mmm", "lattice_lengths_A": [3.082, 3.082, 3.31], "face": "(10-11)", "cells_in_the_ending": 1, "outer_planes_before_relaxing": "B, Ta at 0.3 Å, B at 0.7 Å, B at 2.1 Å", "on_the_relaxed_bare_face": "each element's outermost atom lies at a depth of 0.0 Å for B and 0.4 Å for Ta", "note": "The lattice lengths are the unstrained crystal's, and the bare levels the strained film's.", "bare_work_function_eV": 4.5}, "fit": "4 cells of TaB₂(10-11) on 2 of InAs(110), with [1-210] along [001], in 52.4 Å² and 116 atoms; the film is strained by +1.2% and −1.2% in the plane and +0.3% along its normal", "values": {"electron_barrier_eV": -0.59, "hole_barrier_eV": 0.88, "work_of_separation_J_per_m2": 1.13, "shortest_distance_across_A": 2.08, "interface_dipole_eV": 0.26}, "standard_errors": {"electron_barrier_eV": 0.59, "hole_barrier_eV": 0.59, "interface_dipole_eV": 0.59}, "definitions": {"electron_barrier_eV": "The substrate's conduction edge less the Fermi level.", "hole_barrier_eV": "The Fermi level less the substrate's valence edge.", "work_of_separation_J_per_m2": "The energy to part the interface into two relaxed slabs, with the film still strained.", "shortest_distance_across_A": "The shortest distance between an atom of the substrate and one of the film.", "interface_dipole_eV": "How far joining raises the film's levels against the substrate's, from where a common vacuum level puts them.", "standard_errors": "Rough allowances for tied endings, a field in a slab, charge in r²SCAN's bands or a semimetal's gap on the k-mesh. They aren't statistical, and leave out the method's own error."}, "search": ["the learned potential PET-MAD, with D3's dispersion, relaxed 32 placings, and has a work of separation of 1.53 J/m² for this one", "InAs ends, before relaxing and in one cell of its face, in InAs, InAs at 2.2 Å", "TaB₂ ends, before relaxing and in one cell of its face, in B, Ta at 0.3 Å, B at 0.7 Å, B at 2.1 Å"], "other_endings": [], "bonding": "shortest distance across 2.08 Å (B–As, the film's atom first); contacts within 1.17 times their covalent radii and 0.7 Å of both atoms' shortest: B–As 3.8 per nm² at 2.08–2.24 Å, B–In 3.8 per nm² at 2.37–2.62 Å, Ta–As 5.7 per nm² at 2.63–2.90 Å, Ta–In 3.8 per nm² at 2.96–3.12 Å", "structure": {"cell_A": [[0.0, 6.088, 0.0], [-8.609, 0.0, 0.0], [0.0, 0.0, 48.0]], "symbols": "In As In As In As In As In As In As In As In As In As In As In As In As In As In As In As In As In As In As In As In As In As In As B Ta B B Ta B B Ta B B Ta B B Ta B B Ta B B Ta B B Ta B B Ta B B Ta B B Ta B B Ta B B Ta B B Ta B B Ta B B Ta B B Ta B B Ta B B Ta B B Ta B B Ta B B Ta B B Ta B B Ta B", "substrate_atoms": 44, "positions_from_the_learned_potential_A": [[-4.3, 0.43, 7.33], [-2.15, 1.72, 6.6], [-2.14, 3.03, 8.91], [-4.3, 4.55, 9.03], [-4.3, 0.02, 11.18], [-2.15, 1.55, 11.12], [-2.15, 3.04, 13.3], [-4.3, 4.57, 13.3], [-0.0, 6.09, 15.45], [-2.15, 1.52, 15.45], [-2.15, 3.04, 17.6], [-0.0, 4.57, 17.6], [-4.3, 0.0, 19.76], [-2.15, 1.52, 19.76], [-2.15, 3.04, 21.91], [-4.3, 4.57, 21.91], [-4.36, 0.05, 23.99], [-2.15, 1.48, 24.08], [-2.17, 3.21, 26.02], [-4.4, 4.58, 26.12], [-4.0, 5.73, 28.45], [-2.14, 2.6, 28.68], [-8.61, 0.43, 7.33], [-6.45, 1.72, 6.6], [-6.45, 3.03, 8.91], [-8.6, 4.55, 9.03], [-8.61, 0.02, 11.18], [-6.45, 1.55, 11.12], [-6.46, 3.04, 13.3], [0.0, 4.57, 13.3], [-4.3, 6.09, 15.45], [-6.46, 1.52, 15.45], [-6.46, 3.04, 17.6], [-4.3, 4.57, 17.6], [0.0, 0.0, 19.76], [-6.46, 1.52, 19.76], [-6.46, 3.04, 21.91], [0.0, 4.57, 21.91], [-8.57, 0.0, 24.01], [-6.48, 1.57, 24.12], [-6.49, 3.0, 26.33], [-8.59, 4.61, 26.2], [-0.38, 0.21, 28.2], [-6.47, 1.33, 28.55], [-0.42, 5.79, 41.4], [-7.24, 4.27, 41.0], [-1.07, 4.27, 41.05], [-2.19, 4.27, 39.36], [-0.35, 5.79, 39.01], [-2.78, 5.79, 38.67], [-8.24, 4.27, 37.29], [-2.07, 4.27, 36.94], [-0.19, 5.79, 36.6], [-1.32, 5.79, 35.21], [-8.06, 4.27, 34.86], [-1.88, 4.27, 34.51], [-7.33, 5.79, 33.13], [-1.15, 5.78, 32.78], [-7.91, 4.26, 32.45], [-0.37, 4.26, 30.91], [-7.15, 5.79, 30.79], [-0.97, 5.78, 30.4], [-4.73, 1.22, 41.4], [-2.93, 5.79, 41.0], [-5.38, 5.79, 41.05], [-6.5, 5.79, 39.36], [-4.66, 1.22, 39.01], [-7.09, 1.22, 38.67], [-3.94, 5.79, 37.29], [-6.37, 5.79, 36.94], [-4.5, 1.22, 36.6], [-5.63, 1.22, 35.21], [-3.75, 5.79, 34.87], [-6.19, 5.79, 34.52], [-3.02, 1.22, 33.13], [-5.45, 1.23, 32.8], [-3.61, 5.79, 32.45], [-4.75, 5.79, 31.02], [-2.88, 1.19, 30.77], [-5.26, 1.25, 30.36], [-0.42, 2.75, 41.4], [-7.24, 1.22, 41.0], [-1.07, 1.22, 41.05], [-2.19, 1.22, 39.36], [-0.35, 2.74, 39.01], [-2.78, 2.75, 38.67], [-8.24, 1.22, 37.29], [-2.07, 1.22, 36.94], [-0.19, 2.75, 36.6], [-1.32, 2.75, 35.21], [-8.06, 1.22, 34.86], [-1.88, 1.22, 34.51], [-7.32, 2.75, 33.14], [-1.15, 2.75, 32.77], [-7.9, 1.23, 32.44], [-0.39, 1.22, 31.01], [-7.13, 2.75, 30.8], [-0.88, 2.73, 30.29], [-4.73, 4.27, 41.4], [-2.93, 2.75, 41.0], [-5.38, 2.75, 41.05], [-6.5, 2.75, 39.36], [-4.66, 4.27, 39.01], [-7.09, 4.27, 38.67], [-3.94, 2.75, 37.29], [-6.37, 2.74, 36.94], [-4.5, 4.27, 36.6], [-5.63, 4.27, 35.21], [-3.75, 2.75, 34.86], [-6.19, 2.75, 34.52], [-3.02, 4.26, 33.12], [-5.46, 4.27, 32.8], [-3.6, 2.74, 32.43], [-4.71, 2.76, 30.94], [-2.86, 4.27, 30.76], [-5.31, 4.28, 30.38]], "relaxed_positions_A": [[-4.3, 0.43, 7.33], [-2.15, 1.72, 6.6], [-2.14, 3.03, 8.91], [-4.3, 4.55, 9.03], [-4.3, 0.02, 11.18], [-2.15, 1.55, 11.12], [-2.15, 3.04, 13.3], [-4.3, 4.57, 13.3], [0.0, 6.09, 15.45], [-2.15, 1.52, 15.45], [-2.15, 3.04, 17.6], [0.0, 4.57, 17.6], [-4.3, 0.0, 19.76], [-2.15, 1.52, 19.76], [-2.15, 3.04, 21.91], [-4.3, 4.57, 21.91], [-4.34, 0.05, 24.01], [-2.13, 1.48, 24.07], [-2.14, 3.21, 26.04], [-4.38, 4.57, 26.11], [-4.17, 5.66, 28.52], [-2.16, 2.55, 28.68], [-8.61, 0.43, 7.33], [-6.45, 1.72, 6.6], [-6.45, 3.03, 8.91], [-8.6, 4.55, 9.03], [-8.61, 0.02, 11.18], [-6.45, 1.55, 11.12], [-6.46, 3.04, 13.3], [0.0, 4.57, 13.3], [-4.3, 6.09, 15.45], [-6.46, 1.52, 15.45], [-6.46, 3.04, 17.6], [-4.3, 4.57, 17.6], [0.0, 0.0, 19.76], [-6.46, 1.52, 19.76], [-6.46, 3.04, 21.91], [0.0, 4.57, 21.91], [-8.56, -0.03, 24.05], [-6.47, 1.55, 24.06], [-6.46, 2.94, 26.32], [-8.54, 4.59, 26.23], [-0.42, 0.26, 28.17], [-6.49, 1.35, 28.54], [-0.39, 5.81, 41.46], [-7.21, 4.28, 41.05], [-1.04, 4.29, 41.1], [-2.16, 4.28, 39.41], [-0.32, 5.8, 39.06], [-2.76, 5.81, 38.73], [-8.22, 4.28, 37.34], [-2.04, 4.28, 36.99], [-0.17, 5.81, 36.65], [-1.3, 5.81, 35.26], [-8.04, 4.28, 34.93], [-1.86, 4.28, 34.56], [-7.33, 5.8, 33.17], [-1.16, 5.8, 32.83], [-7.91, 4.28, 32.48], [-0.38, 4.27, 30.92], [-7.15, 5.8, 30.85], [-0.97, 5.8, 30.41], [-4.7, 1.24, 41.46], [-2.9, 5.81, 41.05], [-5.35, 5.81, 41.1], [-6.47, 5.81, 39.41], [-4.63, 1.24, 39.06], [-7.06, 1.24, 38.73], [-3.91, 5.81, 37.34], [-6.35, 5.81, 36.99], [-4.47, 1.24, 36.65], [-5.6, 1.24, 35.26], [-3.73, 5.8, 34.94], [-6.17, 5.81, 34.57], [-3.03, 1.24, 33.19], [-5.45, 1.24, 32.89], [-3.6, 5.8, 32.5], [-4.76, 5.81, 31.1], [-2.9, 1.23, 30.83], [-5.28, 1.25, 30.43], [-0.39, 2.76, 41.46], [-7.21, 1.24, 41.05], [-1.04, 1.24, 41.1], [-2.16, 1.24, 39.41], [-0.32, 2.76, 39.06], [-2.76, 2.76, 38.73], [-8.22, 1.24, 37.34], [-2.04, 1.24, 36.99], [-0.17, 2.76, 36.65], [-1.3, 2.76, 35.26], [-8.03, 1.24, 34.9], [-1.85, 1.24, 34.55], [-7.32, 2.76, 33.18], [-1.13, 2.76, 32.82], [-7.89, 1.24, 32.48], [-0.41, 1.23, 31.04], [-7.15, 2.74, 30.83], [-0.9, 2.74, 30.32], [-4.7, 4.28, 41.46], [-2.9, 2.76, 41.05], [-5.35, 2.76, 41.1], [-6.47, 2.76, 39.41], [-4.63, 4.28, 39.06], [-7.06, 4.28, 38.73], [-3.91, 2.76, 37.34], [-6.35, 2.76, 36.99], [-4.47, 4.28, 36.65], [-5.6, 4.28, 35.26], [-3.74, 2.77, 34.92], [-6.17, 2.76, 34.57], [-3.01, 4.28, 33.16], [-5.46, 4.28, 32.85], [-3.6, 2.76, 32.46], [-4.73, 2.78, 30.98], [-2.87, 4.28, 30.8], [-5.32, 4.29, 30.43]], "largest_force_eV_per_A": 0.021}, "notes_on_the_results": {"warnings": ["r²SCAN all but closes InAs's gap, so its edges are less sure.", "The Fermi level has reached r²SCAN's own conduction band, whose carriers hold it back, so the barriers are less sure. The edges are read just behind the relaxed atoms.", "A negative barrier's size isn't reliable, since the edges were corrected after the charge had settled, and the k-mesh misses the band's extremum. It means that there is little or no barrier, and that the other is about the gap."]}, "run_times": ["structure search with the learned potential PET-MAD and D3 (116 atoms): 192 s on 16 vCPUs (AMD EPYC).", "r²SCAN+rVV10 potentials and edges of a bulk crystal in our DFT code (2 atoms): 4 s on 16 vCPUs (AMD EPYC).", "HSE06 band edges of a bulk crystal in our DFT code (2 atoms): 6 s on 16 vCPUs (AMD EPYC).", "r²SCAN+rVV10 relaxation of a slab in our DFT code, 3 runs (44 to 116 atoms): 39 to 240 s each on 16 vCPUs (AMD EPYC, Intel Xeon).", "r²SCAN+rVV10 single point of a slab in our DFT code, 3 runs (44 to 116 atoms): 57 to 268 s each on 16 vCPUs (AMD EPYC, Intel Xeon)."]}